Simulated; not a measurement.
{"series": "OH replaced by X (0.7 per nm², or 1/7 for each (1×1) cell of the unreconstructed face), on hydroxylated α-Al₂O₃(0001), with 15.3 bridging OH per nm²", "what_changes": "the halogen X", "about": "These values are gathered from the members' own records, and the series may have further members that aren't given here. A pair of members is compared in the methods that have both. The methods disagree on it if two put it in opposite orders, each by more than any stated margin, and it's otherwise too close to tell if one is within that margin. Signs are counted likewise. A percentage is null where the mean size is within the margin. Agreement between methods doesn't show that they're right.", "quantities": [{"quantity": "the mean energy of OH(surface) + HX(g) → X(surface) + H₂O(g), in eV", "methods_and_checks": ["r²SCAN+rVV10, on the lowest structures that a search on learned potentials and DFT's relaxations found. A mean or a change counts from the starting surface. RPBE, rev-vdW-DF2 and HSE06 are single points on the r²SCAN+rVV10 structures and lattice, and of those only rev-vdW-DF2 has dispersion. The cell keeps the untreated lattice, so a modified layer can be strained. Energies have no zero-point, thermal or spin–orbit terms, and none is a barrier. These values haven't been checked against measurements."], "members": [{"member": "F", "note": "The added atoms lie on the surface, and break none of its back bonds.", "r²SCAN+rVV10": -0.73, "RPBE": -0.82, "rev-vdW-DF2": -0.69, "HSE06": -0.76}, {"member": "Cl", "note": "The added atoms lie on the surface, and break none of its back bonds.", "r²SCAN+rVV10": 0.36, "RPBE": 0.35, "rev-vdW-DF2": 0.32, "HSE06": 0.32}, {"member": "Br", "note": "The added atoms lie on the surface, and break none of its back bonds.", "r²SCAN+rVV10": 0.34, "RPBE": 0.31, "rev-vdW-DF2": 0.3, "HSE06": 0.29}], "agreement": {"margin": 0.03, "all methods": {"on_each_member's_sign": {"agree": 3, "disagree": 0}, "on_each_pair's_order": {"agree": 2, "disagree": 0, "too_close_to_tell": 1}}, "RPBE against r²SCAN+rVV10": {"on_each_member's_sign": {"agree": 3, "disagree": 0}, "on_each_pair's_order": {"agree": 2, "disagree": 0, "too_close_to_tell": 1}, "mean_difference": -0.0433, "mean_absolute_difference_as_percent_of_the_mean_size": 9.1, "mean_absolute_difference_in_changes_between_members_as_percent_of_their_mean_size": 7.3}, "rev-vdW-DF2 against r²SCAN+rVV10": {"on_each_member's_sign": {"agree": 3, "disagree": 0}, "on_each_pair's_order": {"agree": 2, "disagree": 0, "too_close_to_tell": 1}, "mean_difference": -0.0133, "mean_absolute_difference_as_percent_of_the_mean_size": 8.4, "mean_absolute_difference_in_changes_between_members_as_percent_of_their_mean_size": 7.3}, "HSE06 against r²SCAN+rVV10": {"on_each_member's_sign": {"agree": 3, "disagree": 0}, "on_each_pair's_order": {"agree": 2, "disagree": 0, "too_close_to_tell": 1}, "mean_difference": -0.04, "mean_absolute_difference_as_percent_of_the_mean_size": 8.4, "mean_absolute_difference_in_changes_between_members_as_percent_of_their_mean_size": 1.8}}}, {"quantity": "the rise of the vacuum level over the slab's inside, in eV", "methods_and_checks": ["r²SCAN+rVV10, on the lowest structures that a search on learned potentials and DFT's relaxations found. A mean or a change counts from the starting surface. RPBE, rev-vdW-DF2 and HSE06 are single points on the r²SCAN+rVV10 structures and lattice, and of those only rev-vdW-DF2 has dispersion. The cell keeps the untreated lattice, so a modified layer can be strained. Energies have no zero-point, thermal or spin–orbit terms, and none is a barrier. These values haven't been checked against measurements."], "members": [{"member": "F", "r²SCAN+rVV10": 0.14, "RPBE": 0.14, "rev-vdW-DF2": 0.14, "HSE06": 0.15}, {"member": "Cl", "r²SCAN+rVV10": 0.57, "RPBE": 0.56, "rev-vdW-DF2": 0.55, "HSE06": 0.58}, {"member": "Br", "r²SCAN+rVV10": 1.03, "RPBE": 1.0, "rev-vdW-DF2": 0.99, "HSE06": 1.05}], "agreement": {"margin": 0.03, "all methods": {"on_each_member's_sign": {"agree": 3, "disagree": 0}, "on_each_pair's_order": {"agree": 3, "disagree": 0}}, "RPBE against r²SCAN+rVV10": {"on_each_member's_sign": {"agree": 3, "disagree": 0}, "on_each_pair's_order": {"agree": 3, "disagree": 0}, "mean_difference": -0.0133, "mean_absolute_difference_as_percent_of_the_mean_size": 2.3, "mean_absolute_difference_in_changes_between_members_as_percent_of_their_mean_size": 3.4}, "rev-vdW-DF2 against r²SCAN+rVV10": {"on_each_member's_sign": {"agree": 3, "disagree": 0}, "on_each_pair's_order": {"agree": 3, "disagree": 0}, "mean_difference": -0.02, "mean_absolute_difference_as_percent_of_the_mean_size": 3.4, "mean_absolute_difference_in_changes_between_members_as_percent_of_their_mean_size": 4.5}, "HSE06 against r²SCAN+rVV10": {"on_each_member's_sign": {"agree": 3, "disagree": 0}, "on_each_pair's_order": {"agree": 3, "disagree": 0}, "mean_difference": 0.0133, "mean_absolute_difference_as_percent_of_the_mean_size": 2.3, "mean_absolute_difference_in_changes_between_members_as_percent_of_their_mean_size": 1.1}}}]}